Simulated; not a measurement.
{"formula": "Sr2AuIn7", "space_group": "P4mm", "property": "orbital make-up of the electronic states", "method": {"name": "r²SCAN, with Löwdin's projections of the states", "program": "our DFT code", "known_error": "In our tests on 61 crystals, our DFT code and VASP agreed within 0.05 eV on a centre and 1 point on a share nine times in ten, but another choice of orbitals often changes a share by 10 to 60% of itself, and typically moves a centre by 0.1 eV, or by 0.3 for an early metal's d and 0.7 for a metal's p."}, "notes": ["Our DFT code projects the states on free atoms' orbitals, made orthogonal by Löwdin's method, and our own script averages over energy, so counts and shares are approximate.", "A shell's centre is the mean energy of the middle 80% of its filled states, over all its element's atoms, and its marks are the means around their 10% and 90% points. Its count includes its share of the bonds, so a formally empty shell has one too.", "Energies are from the Fermi level, and states are counted down to −12 eV, or −17 for In 5s and In 5p. A shell may have gaps between its marks, so its centre is a mean and needn't be a level. Weight in a distant band can pull a mark far out, and the centre too.", "Densities of states are of both spins, and are converged to about 5%, except beside narrow peaks and in dips. Those at the Fermi level are averaged over about 0.1 eV, so beside a steep edge they take in its tail.", "The rest of the states lies in shells that aren't named, such as most elements' outer s, or in no orbital, as between the atoms. Most metals' empty p shells aren't projected on, so their neighbours' counts and shares take in part of that weight.", "The empty d shell of Sr is projected on for the shares, and not for the counts.", "The d shell of Sr is wide enough to take in part of the neighbours' states, so its weight at the Fermi level can be too high.", "These states are calculated without spin–orbit coupling, which would split Au 5d and In 5p."], "structure": {"cell": {"a": 4.706, "c": 12.466}, "sites": [["Sr", "1a", 0, 0, 0], ["Sr", "1b", 0.5, 0.5, 0.4856], ["Au", "1a", 0, 0, 0.3797], ["In", "1a", 0, 0, 0.5948], ["In", "1b", 0.5, 0.5, 0.1093], ["In", "1b", 0.5, 0.5, 0.8847], ["In", "2c", 0.5, 0, 0.2552], ["In", "2c", 0.5, 0, 0.7412]], "relaxed_in": "r²SCAN", "starting_structure": "a guess, made by putting other elements into another crystal's structure, and relaxing or resizing it with learned potentials"}, "values": {"filled_shells": {"Au 5d": {"electrons_per_atom": 9.6, "centre_eV": -4.91, "lower_mark_eV": -5.7, "upper_mark_eV": -3.9}, "In 5s": {"electrons_per_atom": 1.2, "centre_eV": -5.69, "lower_mark_eV": -8.7, "upper_mark_eV": -1.7}, "In 5p": {"electrons_per_atom": 2.3, "centre_eV": -2.99, "lower_mark_eV": -7.2, "upper_mark_eV": -0.6}}, "states_at_the_fermi_level_per_eV_per_atom": 0.25, "mean_states_per_eV_per_atom_in_ranges_from_the_fermi_level": {"−1.5 to 0 eV": 0.42, "−0.3 to 0 eV": 0.32, "0 to 0.3 eV": 0.24, "0 to 1.5 eV": 0.37}, "shares_at_the_fermi_level_percent": {"In 5p": 62, "Sr 4d": 17, "In 5s": 13, "Au 5d": 2, "the rest": 6}, "states_at_the_fermi_level_per_eV_per_atom_of_its_element": {"Sr 4d": 0.21, "Au 5d": 0.052, "In 5s": 0.044, "In 5p": 0.22}}, "ground_state": {"method": "r²SCAN", "program": "our DFT code", "energy_above_hull_meV_per_atom": 0, "magnetic_order": "none"}, "notes_on_the_results": {"notes": ["Within 1.5 eV of the Fermi level the density of states, per eV and atom and averaged over about 0.1 eV, is highest (0.63) at +1.30 eV. Within 1.5 eV of the Fermi level it is lowest (0.22) at +0.05 eV."]}, "run_times": {"this_property": ["Our DFT code, r²SCAN single point with density of states, 2 runs (10 atoms, 192 k-points, 1,176-point k-mesh for the density of states): 40 to 43 s each on 16 vCPUs (AMD EPYC).", "Of these, the runs added for the analysis of the shells (methods run: r²SCAN) used 11 vCPU-minutes.", "Of these, the runs added for the analysis of the Fermi level (methods run: r²SCAN) used 11 vCPU-minutes.", "A calculation may also rest on runs that weren't added for it."]}}